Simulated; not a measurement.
{"series": "Thermal ALD from Ni(CO)4 and AlI3 and then H2", "what_changes": "the film or its face", "about": "These values are gathered from the members' own records, and the series may have further members that aren't given here. A pair of members is compared in the methods that have both. The methods disagree on it if two put it in opposite orders, each by more than any stated margin, and it's otherwise too close to tell if one is within that margin. Signs are counted likewise. A percentage is null where the mean size is within the margin. Agreement between methods doesn't show that they're right.", "quantities": [{"quantity": "the lowest temperature at which the precursor by itself goes on depositing its metal, or a carbide, nitride, oxide or phosphide of it, in K", "methods_and_checks": ["Our own mean-field simulations of thermal ALD on one face of the film, every 25 °C from 50 to 650 °C, with rate constants from plane-wave DFT: rev-vdW-DF2's structures and vibrations, and each functional's single points. Doses are 10 Pa of the precursor for 2 s and 100 Pa of each co-reactant for 10 s. optB88-vdW is close kin to rev-vdW-DF2, and RPBE has no dispersion, which can give a molecule a false barrier to landing. The model has only the film's own surface and buries free carbon only where a quantity says so, so it can miss the decomposition that ends a real window. It assumes that by-products never return, so that an uphill cycle can run, that a dose of Si or B limits itself, and that just one layer of a compound film can react in a cycle, and mixes freely. It also assumes that H and a co-reactant's own species don't crowd the precursor's, though in DFT's layers they do. Many windows rest on that, so a note gives rev-vdW-DF2's value with shared crowding where it differs. Each cycle has its own list of steps, whose choice can change a carbon-bearing precursor's growth hundreds of times, and decide whether there is any. A full layer can jam, since a step's products need their whole size in it, which can give a false lack of growth. Growth can be very sensitive to those sizes: making one residue 7% smaller cut one cycle's a hundredfold, and giving fragments that differ only in H their own sizes, in place of one, moved some onsets by over 200 K, in several functionals alike. Growth counts as the film's where it's near its composition, the precursor doesn't go on depositing with its residues, and no one foreign solid stays favoured, with over one atom a nm² of its foreign elements on the face, through all the doses (in unlimited growth, the precursor's) of the last cycle, or of most of the last ones where they swing. One usually is after some dose, so a real film may be impure. Growth doesn't count as self-limited where a longer dose of the precursor, or of a co-reactant with Al or Zn, was found to raise the deposit steeply, to several layers. All four functionals put every checked deposition from a halide, a carbonyl or RuO4 too far uphill, by about half of its enthalpy's mean size, so a lack of growth, or etching, may be false even where they agree. This model missed our pass mark against published processes (70% of each outcome right, and temperatures within 50 K, better than guessing their median and 75% in order). So did an earlier version, whose cases guided its changes. It ran at its own doses, on flat faces, and is fitted to no case, but wasn't built blind to any. Growth counted, self-limited or not, at any temperature that the paper tried, unless one foreign solid stayed favoured. The figures are rev-vdW-DF2's. Its new cases are too few for a pass. Of 6 processes that grew the metal, it grew it in 3, but all of those are just old cases with one more dose. In 6 that grew an oxide or a nitride, it grew no metal, but nothing else either. For 7 precursors, its temperatures of decomposition were a mean 219 K from the published ones (42% of the absolute temperature; +162 K with its sign), or 120 K (23%; +40 K) if their carbon can become graphite, against 85 K for guessing their median. Many of the published ones are only upper bounds, and one is disputed. On the old cases, which are no test of the changes, it grew the metal in 19 of the 24 that did (RPBE in 4, and rev-vdW-DF2 in 2 if every adsorbate crowds every other), and wrongly in 3 of the 11 that didn't. It was off by 78 K (16%; +58 K) in 18 lowest reported temperatures of growth, against 47 K for guessing, and by 267 K (50%; +255 K) in 8 of decomposition, or 126 K (24%; +37 K) with graphite, against 86 K. Temperatures outside 50 to 650 °C count as those ends, and without graphite 9 of the 15 precursors didn't decompose below 650 °C. Most of the processes that grew the metal burn the ligands of Ru, Rh or Ir, and none confirms the model's growth from a chloride, or of a silicide or an aluminide. The model also missed our pass mark on published processes for Co, Cu, Ni, Pt, W and four nitrides, with no silicide or aluminide among them. They were listed beforehand, but the model was then changed after runs on closely related cycles, and a few weren't calculated. In rev-vdW-DF2 it grew the metal in 13 of 15 that did (7 if every adsorbate crowds every other, and 4 in RPBE), though two of those were only a Cu precursor's own decomposition. The count stayed at 13 until more of nitrogen's steps were added, which made it 14, but that came after these results had been seen, so the gain is no test. It grew the metal in just 2 of 12 more that had been set aside as poorer tests. It grew a conducting nitride in 2 of 10 that did, and only from 450 °C. Of 28 that gave an oxide, another nitride or nothing, it wrongly grew the conductor in 11 (4 with that crowding), and nothing in 14. With O₂ or O₃ as the only co-reactant, all 12 processes of Co, Cu, Ni and W really gave oxides, but it gave the metal in 7. It was off by a mean 122 K (23% of the absolute temperature; +89 K with its sign) in 11 lowest reported temperatures of growth, most of all on the nitrides, against 79 K for guessing their median. In 11 temperatures of decomposition, many only bounds and none on Cu or Ni, it was off by 264 K (51%; +264 K), or 135 K (26%; +84 K) with graphite, against 66 K. Those figures count as 650 °C the 2 that didn't grow below that, and the 7 that didn't decompose (1 with graphite)."], "members": [{"member": "NiAl(100)", "note": "With shared crowding, 398 K. Any metal from the precursor by itself grows at this compound face's rates, though it would soon cover the face, so such growth may be false. The precursor's carbon has no sink in the model's main runs, so any that stays shuts the face, and limits the growth by assumption. A lack of deposition by the precursor alone, or a window's upper end, is therefore no sign that it's stable. In the other limit, if its carbon can also become graphite with no barrier, which may be too easy, the precursor alone first goes on depositing at 125 °C in rev-vdW-DF2. Only bare C atoms and chains become graphite, so any other fragments can jam the face, and delay that by over 100 K. Near or below the simulated amounts of O*, DFT's layers rebuild the face or react, so their saturation is unsure, and a real face may go on reacting.", "rev-vdW-DF2": 373.0, "r²SCAN+rVV10": 423.0, "optB88-vdW": 373.0, "RPBE": 523.0}, {"member": "NiAl(110)", "note": "Perhaps lower in rev-vdW-DF2, optB88-vdW and RPBE. With shared crowding, 348 K. Any metal from the precursor by itself grows at this compound face's rates, though it would soon cover the face, so such growth may be false. The precursor's carbon has no sink in the model's main runs, so any that stays shuts the face, and limits the growth by assumption. A lack of deposition by the precursor alone, or a window's upper end, is therefore no sign that it's stable. In the other limit, if its carbon can also become graphite with no barrier, which may be too easy, the precursor alone first goes on depositing at 50 °C in rev-vdW-DF2. Only bare C atoms and chains become graphite, so any other fragments can jam the face, and delay that by over 100 K.", "rev-vdW-DF2": 323.0, "r²SCAN+rVV10": 348.0, "optB88-vdW": 323.0, "RPBE": 323.0}, {"member": "Ni₂Al₃(10-11)", "note": "No temperature can be given in RPBE. Perhaps lower in optB88-vdW. With shared crowding, 373 K. Any metal from the precursor by itself grows at this compound face's rates, though it would soon cover the face, so such growth may be false. The precursor's carbon has no sink in the model's main runs, so any that stays shuts the face, and limits the growth by assumption. A lack of deposition by the precursor alone, or a window's upper end, is therefore no sign that it's stable. In the other limit, if its carbon can also become graphite with no barrier, which may be too easy, the precursor alone first goes on depositing at 75 °C in rev-vdW-DF2. Only bare C atoms and chains become graphite, so any other fragments can jam the face, and delay that by over 100 K.", "rev-vdW-DF2": 348.0, "r²SCAN+rVV10": 398.0, "optB88-vdW": 323.0}], "agreement": {"margin": 25.0, "all methods but RPBE": {"on_each_member's_sign": {"agree": 3, "disagree": 0}, "on_each_pair's_order": {"agree": 1, "disagree": 0, "too_close_to_tell": 2}}, "all methods": {"on_each_member's_sign": {"agree": 3, "disagree": 0}, "on_each_pair's_order": {"agree": 1, "disagree": 0, "too_close_to_tell": 2}}, "r²SCAN+rVV10 against rev-vdW-DF2": {"on_each_member's_sign": {"agree": 3, "disagree": 0}, "on_each_pair's_order": {"agree": 1, "disagree": 0, "too_close_to_tell": 2}, "mean_difference": 41.7, "mean_absolute_difference_as_percent_of_the_mean_size": 12.0, "mean_absolute_difference_in_changes_between_members_as_percent_of_their_mean_size": 50.0}, "optB88-vdW against rev-vdW-DF2": {"on_each_member's_sign": {"agree": 3, "disagree": 0}, "on_each_pair's_order": {"agree": 1, "disagree": 0, "too_close_to_tell": 2}, "mean_difference": -8.33, "mean_absolute_difference_as_percent_of_the_mean_size": 2.4, "mean_absolute_difference_in_changes_between_members_as_percent_of_their_mean_size": 50.0}, "RPBE against rev-vdW-DF2": {"on_each_member's_sign": {"agree": 2, "disagree": 0}, "on_each_pair's_order": {"agree": 1, "disagree": 0}, "mean_difference": 75.0, "mean_absolute_difference_as_percent_of_the_mean_size": 21.6, "mean_absolute_difference_in_changes_between_members_as_percent_of_their_mean_size": 300.0}}}, {"quantity": "the lowest temperature at which one dose of the precursor by itself leaves a C atom a nm² in broken ligands, in K", "methods_and_checks": ["Our own mean-field simulations of thermal ALD on one face of the film, every 25 °C from 50 to 650 °C, with rate constants from plane-wave DFT: rev-vdW-DF2's structures and vibrations, and each functional's single points. Doses are 10 Pa of the precursor for 2 s and 100 Pa of each co-reactant for 10 s. optB88-vdW is close kin to rev-vdW-DF2, and RPBE has no dispersion, which can give a molecule a false barrier to landing. The model has only the film's own surface and buries free carbon only where a quantity says so, so it can miss the decomposition that ends a real window. It assumes that by-products never return, so that an uphill cycle can run, that a dose of Si or B limits itself, and that just one layer of a compound film can react in a cycle, and mixes freely. It also assumes that H and a co-reactant's own species don't crowd the precursor's, though in DFT's layers they do. Many windows rest on that, so a note gives rev-vdW-DF2's value with shared crowding where it differs. Each cycle has its own list of steps, whose choice can change a carbon-bearing precursor's growth hundreds of times, and decide whether there is any. A full layer can jam, since a step's products need their whole size in it, which can give a false lack of growth. Growth can be very sensitive to those sizes: making one residue 7% smaller cut one cycle's a hundredfold, and giving fragments that differ only in H their own sizes, in place of one, moved some onsets by over 200 K, in several functionals alike. Growth counts as the film's where it's near its composition, the precursor doesn't go on depositing with its residues, and no one foreign solid stays favoured, with over one atom a nm² of its foreign elements on the face, through all the doses (in unlimited growth, the precursor's) of the last cycle, or of most of the last ones where they swing. One usually is after some dose, so a real film may be impure. Growth doesn't count as self-limited where a longer dose of the precursor, or of a co-reactant with Al or Zn, was found to raise the deposit steeply, to several layers. All four functionals put every checked deposition from a halide, a carbonyl or RuO4 too far uphill, by about half of its enthalpy's mean size, so a lack of growth, or etching, may be false even where they agree. This model missed our pass mark against published processes (70% of each outcome right, and temperatures within 50 K, better than guessing their median and 75% in order). So did an earlier version, whose cases guided its changes. It ran at its own doses, on flat faces, and is fitted to no case, but wasn't built blind to any. Growth counted, self-limited or not, at any temperature that the paper tried, unless one foreign solid stayed favoured. The figures are rev-vdW-DF2's. Its new cases are too few for a pass. Of 6 processes that grew the metal, it grew it in 3, but all of those are just old cases with one more dose. In 6 that grew an oxide or a nitride, it grew no metal, but nothing else either. For 7 precursors, its temperatures of decomposition were a mean 219 K from the published ones (42% of the absolute temperature; +162 K with its sign), or 120 K (23%; +40 K) if their carbon can become graphite, against 85 K for guessing their median. Many of the published ones are only upper bounds, and one is disputed. On the old cases, which are no test of the changes, it grew the metal in 19 of the 24 that did (RPBE in 4, and rev-vdW-DF2 in 2 if every adsorbate crowds every other), and wrongly in 3 of the 11 that didn't. It was off by 78 K (16%; +58 K) in 18 lowest reported temperatures of growth, against 47 K for guessing, and by 267 K (50%; +255 K) in 8 of decomposition, or 126 K (24%; +37 K) with graphite, against 86 K. Temperatures outside 50 to 650 °C count as those ends, and without graphite 9 of the 15 precursors didn't decompose below 650 °C. Most of the processes that grew the metal burn the ligands of Ru, Rh or Ir, and none confirms the model's growth from a chloride, or of a silicide or an aluminide. The model also missed our pass mark on published processes for Co, Cu, Ni, Pt, W and four nitrides, with no silicide or aluminide among them. They were listed beforehand, but the model was then changed after runs on closely related cycles, and a few weren't calculated. In rev-vdW-DF2 it grew the metal in 13 of 15 that did (7 if every adsorbate crowds every other, and 4 in RPBE), though two of those were only a Cu precursor's own decomposition. The count stayed at 13 until more of nitrogen's steps were added, which made it 14, but that came after these results had been seen, so the gain is no test. It grew the metal in just 2 of 12 more that had been set aside as poorer tests. It grew a conducting nitride in 2 of 10 that did, and only from 450 °C. Of 28 that gave an oxide, another nitride or nothing, it wrongly grew the conductor in 11 (4 with that crowding), and nothing in 14. With O₂ or O₃ as the only co-reactant, all 12 processes of Co, Cu, Ni and W really gave oxides, but it gave the metal in 7. It was off by a mean 122 K (23% of the absolute temperature; +89 K with its sign) in 11 lowest reported temperatures of growth, most of all on the nitrides, against 79 K for guessing their median. In 11 temperatures of decomposition, many only bounds and none on Cu or Ni, it was off by 264 K (51%; +264 K), or 135 K (26%; +84 K) with graphite, against 66 K. Those figures count as 650 °C the 2 that didn't grow below that, and the 7 that didn't decompose (1 with graphite)."], "members": [{"member": "NiAl(100)", "note": "Perhaps lower in rev-vdW-DF2, optB88-vdW and RPBE. Any metal from the precursor by itself grows at this compound face's rates, though it would soon cover the face, so such growth may be false. The precursor's carbon has no sink in the model's main runs, so any that stays shuts the face, and limits the growth by assumption. A lack of deposition by the precursor alone, or a window's upper end, is therefore no sign that it's stable. In the other limit, if its carbon can also become graphite with no barrier, which may be too easy, the precursor alone first goes on depositing at 125 °C in rev-vdW-DF2. Only bare C atoms and chains become graphite, so any other fragments can jam the face, and delay that by over 100 K. Near or below the simulated amounts of O*, DFT's layers rebuild the face or react, so their saturation is unsure, and a real face may go on reacting.", "rev-vdW-DF2": 323.0, "r²SCAN+rVV10": 373.0, "optB88-vdW": 323.0, "RPBE": 323.0}, {"member": "NiAl(110)", "note": "None up to 923 K in RPBE. With shared crowding, none. Any metal from the precursor by itself grows at this compound face's rates, though it would soon cover the face, so such growth may be false. The precursor's carbon has no sink in the model's main runs, so any that stays shuts the face, and limits the growth by assumption. A lack of deposition by the precursor alone, or a window's upper end, is therefore no sign that it's stable. In the other limit, if its carbon can also become graphite with no barrier, which may be too easy, the precursor alone first goes on depositing at 50 °C in rev-vdW-DF2. Only bare C atoms and chains become graphite, so any other fragments can jam the face, and delay that by over 100 K.", "rev-vdW-DF2": 748.0, "r²SCAN+rVV10": 673.0, "optB88-vdW": 823.0}, {"member": "Ni₂Al₃(10-11)", "note": "None up to 923 K in RPBE. Any metal from the precursor by itself grows at this compound face's rates, though it would soon cover the face, so such growth may be false. The precursor's carbon has no sink in the model's main runs, so any that stays shuts the face, and limits the growth by assumption. A lack of deposition by the precursor alone, or a window's upper end, is therefore no sign that it's stable. In the other limit, if its carbon can also become graphite with no barrier, which may be too easy, the precursor alone first goes on depositing at 75 °C in rev-vdW-DF2. Only bare C atoms and chains become graphite, so any other fragments can jam the face, and delay that by over 100 K.", "rev-vdW-DF2": 398.0, "r²SCAN+rVV10": 473.0, "optB88-vdW": 348.0}], "agreement": {"margin": 25.0, "all methods but RPBE": {"on_each_member's_sign": {"agree": 3, "disagree": 0}, "on_each_pair's_order": {"agree": 2, "disagree": 0, "too_close_to_tell": 1}}, "all methods": {"on_each_member's_sign": {"agree": 3, "disagree": 0}, "on_each_pair's_order": {"agree": 2, "disagree": 0, "too_close_to_tell": 1}}, "r²SCAN+rVV10 against rev-vdW-DF2": {"on_each_member's_sign": {"agree": 3, "disagree": 0}, "on_each_pair's_order": {"agree": 3, "disagree": 0}, "mean_difference": 16.7, "mean_absolute_difference_as_percent_of_the_mean_size": 13.6, "mean_absolute_difference_in_changes_between_members_as_percent_of_their_mean_size": 35.3}, "optB88-vdW against rev-vdW-DF2": {"on_each_member's_sign": {"agree": 3, "disagree": 0}, "on_each_pair's_order": {"agree": 2, "disagree": 0, "too_close_to_tell": 1}, "mean_difference": 8.33, "mean_absolute_difference_as_percent_of_the_mean_size": 8.5, "mean_absolute_difference_in_changes_between_members_as_percent_of_their_mean_size": 29.4}}}, {"quantity": "the lowest temperature at which the precursor by itself goes on depositing if its carbon can also become graphite with no barrier, in K", "methods_and_checks": ["Our own mean-field simulations of thermal ALD on one face of the film, every 25 °C from 50 to 650 °C, with rate constants from plane-wave DFT: rev-vdW-DF2's structures and vibrations, and each functional's single points. Doses are 10 Pa of the precursor for 2 s and 100 Pa of each co-reactant for 10 s. optB88-vdW is close kin to rev-vdW-DF2, and RPBE has no dispersion, which can give a molecule a false barrier to landing. The model has only the film's own surface and buries free carbon only where a quantity says so, so it can miss the decomposition that ends a real window. It assumes that by-products never return, so that an uphill cycle can run, that a dose of Si or B limits itself, and that just one layer of a compound film can react in a cycle, and mixes freely. It also assumes that H and a co-reactant's own species don't crowd the precursor's, though in DFT's layers they do. Many windows rest on that, so a note gives rev-vdW-DF2's value with shared crowding where it differs. Each cycle has its own list of steps, whose choice can change a carbon-bearing precursor's growth hundreds of times, and decide whether there is any. A full layer can jam, since a step's products need their whole size in it, which can give a false lack of growth. Growth can be very sensitive to those sizes: making one residue 7% smaller cut one cycle's a hundredfold, and giving fragments that differ only in H their own sizes, in place of one, moved some onsets by over 200 K, in several functionals alike. Growth counts as the film's where it's near its composition, the precursor doesn't go on depositing with its residues, and no one foreign solid stays favoured, with over one atom a nm² of its foreign elements on the face, through all the doses (in unlimited growth, the precursor's) of the last cycle, or of most of the last ones where they swing. One usually is after some dose, so a real film may be impure. Growth doesn't count as self-limited where a longer dose of the precursor, or of a co-reactant with Al or Zn, was found to raise the deposit steeply, to several layers. All four functionals put every checked deposition from a halide, a carbonyl or RuO4 too far uphill, by about half of its enthalpy's mean size, so a lack of growth, or etching, may be false even where they agree. This model missed our pass mark against published processes (70% of each outcome right, and temperatures within 50 K, better than guessing their median and 75% in order). So did an earlier version, whose cases guided its changes. It ran at its own doses, on flat faces, and is fitted to no case, but wasn't built blind to any. Growth counted, self-limited or not, at any temperature that the paper tried, unless one foreign solid stayed favoured. The figures are rev-vdW-DF2's. Its new cases are too few for a pass. Of 6 processes that grew the metal, it grew it in 3, but all of those are just old cases with one more dose. In 6 that grew an oxide or a nitride, it grew no metal, but nothing else either. For 7 precursors, its temperatures of decomposition were a mean 219 K from the published ones (42% of the absolute temperature; +162 K with its sign), or 120 K (23%; +40 K) if their carbon can become graphite, against 85 K for guessing their median. Many of the published ones are only upper bounds, and one is disputed. On the old cases, which are no test of the changes, it grew the metal in 19 of the 24 that did (RPBE in 4, and rev-vdW-DF2 in 2 if every adsorbate crowds every other), and wrongly in 3 of the 11 that didn't. It was off by 78 K (16%; +58 K) in 18 lowest reported temperatures of growth, against 47 K for guessing, and by 267 K (50%; +255 K) in 8 of decomposition, or 126 K (24%; +37 K) with graphite, against 86 K. Temperatures outside 50 to 650 °C count as those ends, and without graphite 9 of the 15 precursors didn't decompose below 650 °C. Most of the processes that grew the metal burn the ligands of Ru, Rh or Ir, and none confirms the model's growth from a chloride, or of a silicide or an aluminide. The model also missed our pass mark on published processes for Co, Cu, Ni, Pt, W and four nitrides, with no silicide or aluminide among them. They were listed beforehand, but the model was then changed after runs on closely related cycles, and a few weren't calculated. In rev-vdW-DF2 it grew the metal in 13 of 15 that did (7 if every adsorbate crowds every other, and 4 in RPBE), though two of those were only a Cu precursor's own decomposition. The count stayed at 13 until more of nitrogen's steps were added, which made it 14, but that came after these results had been seen, so the gain is no test. It grew the metal in just 2 of 12 more that had been set aside as poorer tests. It grew a conducting nitride in 2 of 10 that did, and only from 450 °C. Of 28 that gave an oxide, another nitride or nothing, it wrongly grew the conductor in 11 (4 with that crowding), and nothing in 14. With O₂ or O₃ as the only co-reactant, all 12 processes of Co, Cu, Ni and W really gave oxides, but it gave the metal in 7. It was off by a mean 122 K (23% of the absolute temperature; +89 K with its sign) in 11 lowest reported temperatures of growth, most of all on the nitrides, against 79 K for guessing their median. In 11 temperatures of decomposition, many only bounds and none on Cu or Ni, it was off by 264 K (51%; +264 K), or 135 K (26%; +84 K) with graphite, against 66 K. Those figures count as 650 °C the 2 that didn't grow below that, and the 7 that didn't decompose (1 with graphite)."], "members": [{"member": "NiAl(100)", "note": "Any metal from the precursor by itself grows at this compound face's rates, though it would soon cover the face, so such growth may be false. The precursor's carbon has no sink in the model's main runs, so any that stays shuts the face, and limits the growth by assumption. A lack of deposition by the precursor alone, or a window's upper end, is therefore no sign that it's stable. In the other limit, if its carbon can also become graphite with no barrier, which may be too easy, the precursor alone first goes on depositing at 125 °C in rev-vdW-DF2. Only bare C atoms and chains become graphite, so any other fragments can jam the face, and delay that by over 100 K. Near or below the simulated amounts of O*, DFT's layers rebuild the face or react, so their saturation is unsure, and a real face may go on reacting.", "rev-vdW-DF2": 398.0, "r²SCAN+rVV10": 448.0, "optB88-vdW": 373.0, "RPBE": 598.0}, {"member": "NiAl(110)", "note": "Perhaps lower in rev-vdW-DF2, optB88-vdW and RPBE. With shared crowding, 348 K. Any metal from the precursor by itself grows at this compound face's rates, though it would soon cover the face, so such growth may be false. The precursor's carbon has no sink in the model's main runs, so any that stays shuts the face, and limits the growth by assumption. A lack of deposition by the precursor alone, or a window's upper end, is therefore no sign that it's stable. In the other limit, if its carbon can also become graphite with no barrier, which may be too easy, the precursor alone first goes on depositing at 50 °C in rev-vdW-DF2. Only bare C atoms and chains become graphite, so any other fragments can jam the face, and delay that by over 100 K.", "rev-vdW-DF2": 323.0, "r²SCAN+rVV10": 348.0, "optB88-vdW": 323.0, "RPBE": 323.0}, {"member": "Ni₂Al₃(10-11)", "note": "No temperature can be given in RPBE. Perhaps lower in optB88-vdW. With shared crowding, 373 K. Any metal from the precursor by itself grows at this compound face's rates, though it would soon cover the face, so such growth may be false. The precursor's carbon has no sink in the model's main runs, so any that stays shuts the face, and limits the growth by assumption. A lack of deposition by the precursor alone, or a window's upper end, is therefore no sign that it's stable. In the other limit, if its carbon can also become graphite with no barrier, which may be too easy, the precursor alone first goes on depositing at 75 °C in rev-vdW-DF2. Only bare C atoms and chains become graphite, so any other fragments can jam the face, and delay that by over 100 K.", "rev-vdW-DF2": 348.0, "r²SCAN+rVV10": 423.0, "optB88-vdW": 323.0}], "agreement": {"margin": 25.0, "all methods but RPBE": {"on_each_member's_sign": {"agree": 3, "disagree": 0}, "on_each_pair's_order": {"agree": 1, "disagree": 0, "too_close_to_tell": 2}}, "all methods": {"on_each_member's_sign": {"agree": 3, "disagree": 0}, "on_each_pair's_order": {"agree": 1, "disagree": 0, "too_close_to_tell": 2}}, "r²SCAN+rVV10 against rev-vdW-DF2": {"on_each_member's_sign": {"agree": 3, "disagree": 0}, "on_each_pair's_order": {"agree": 1, "disagree": 0, "too_close_to_tell": 2}, "mean_difference": 50.0, "mean_absolute_difference_as_percent_of_the_mean_size": 14.0, "mean_absolute_difference_in_changes_between_members_as_percent_of_their_mean_size": 66.7}, "optB88-vdW against rev-vdW-DF2": {"on_each_member's_sign": {"agree": 3, "disagree": 0}, "on_each_pair's_order": {"agree": 2, "disagree": 0, "too_close_to_tell": 1}, "mean_difference": -16.7, "mean_absolute_difference_as_percent_of_the_mean_size": 4.7, "mean_absolute_difference_in_changes_between_members_as_percent_of_their_mean_size": 33.3}, "RPBE against rev-vdW-DF2": {"on_each_member's_sign": {"agree": 2, "disagree": 0}, "on_each_pair's_order": {"agree": 1, "disagree": 0}, "mean_difference": 100.0, "mean_absolute_difference_as_percent_of_the_mean_size": 27.7, "mean_absolute_difference_in_changes_between_members_as_percent_of_their_mean_size": 266.7}}}, {"quantity": "the width of the film's window of self-limited growth up to 400 °C, in K (25 for each temperature in it)", "methods_and_checks": ["Our own mean-field simulations of thermal ALD on one face of the film, every 25 °C from 50 to 650 °C, with rate constants from plane-wave DFT: rev-vdW-DF2's structures and vibrations, and each functional's single points. Doses are 10 Pa of the precursor for 2 s and 100 Pa of each co-reactant for 10 s. optB88-vdW is close kin to rev-vdW-DF2, and RPBE has no dispersion, which can give a molecule a false barrier to landing. The model has only the film's own surface and buries free carbon only where a quantity says so, so it can miss the decomposition that ends a real window. It assumes that by-products never return, so that an uphill cycle can run, that a dose of Si or B limits itself, and that just one layer of a compound film can react in a cycle, and mixes freely. It also assumes that H and a co-reactant's own species don't crowd the precursor's, though in DFT's layers they do. Many windows rest on that, so a note gives rev-vdW-DF2's value with shared crowding where it differs. Each cycle has its own list of steps, whose choice can change a carbon-bearing precursor's growth hundreds of times, and decide whether there is any. A full layer can jam, since a step's products need their whole size in it, which can give a false lack of growth. Growth can be very sensitive to those sizes: making one residue 7% smaller cut one cycle's a hundredfold, and giving fragments that differ only in H their own sizes, in place of one, moved some onsets by over 200 K, in several functionals alike. Growth counts as the film's where it's near its composition, the precursor doesn't go on depositing with its residues, and no one foreign solid stays favoured, with over one atom a nm² of its foreign elements on the face, through all the doses (in unlimited growth, the precursor's) of the last cycle, or of most of the last ones where they swing. One usually is after some dose, so a real film may be impure. Growth doesn't count as self-limited where a longer dose of the precursor, or of a co-reactant with Al or Zn, was found to raise the deposit steeply, to several layers. All four functionals put every checked deposition from a halide, a carbonyl or RuO4 too far uphill, by about half of its enthalpy's mean size, so a lack of growth, or etching, may be false even where they agree. This model missed our pass mark against published processes (70% of each outcome right, and temperatures within 50 K, better than guessing their median and 75% in order). So did an earlier version, whose cases guided its changes. It ran at its own doses, on flat faces, and is fitted to no case, but wasn't built blind to any. Growth counted, self-limited or not, at any temperature that the paper tried, unless one foreign solid stayed favoured. The figures are rev-vdW-DF2's. Its new cases are too few for a pass. Of 6 processes that grew the metal, it grew it in 3, but all of those are just old cases with one more dose. In 6 that grew an oxide or a nitride, it grew no metal, but nothing else either. For 7 precursors, its temperatures of decomposition were a mean 219 K from the published ones (42% of the absolute temperature; +162 K with its sign), or 120 K (23%; +40 K) if their carbon can become graphite, against 85 K for guessing their median. Many of the published ones are only upper bounds, and one is disputed. On the old cases, which are no test of the changes, it grew the metal in 19 of the 24 that did (RPBE in 4, and rev-vdW-DF2 in 2 if every adsorbate crowds every other), and wrongly in 3 of the 11 that didn't. It was off by 78 K (16%; +58 K) in 18 lowest reported temperatures of growth, against 47 K for guessing, and by 267 K (50%; +255 K) in 8 of decomposition, or 126 K (24%; +37 K) with graphite, against 86 K. Temperatures outside 50 to 650 °C count as those ends, and without graphite 9 of the 15 precursors didn't decompose below 650 °C. Most of the processes that grew the metal burn the ligands of Ru, Rh or Ir, and none confirms the model's growth from a chloride, or of a silicide or an aluminide. The model also missed our pass mark on published processes for Co, Cu, Ni, Pt, W and four nitrides, with no silicide or aluminide among them. They were listed beforehand, but the model was then changed after runs on closely related cycles, and a few weren't calculated. In rev-vdW-DF2 it grew the metal in 13 of 15 that did (7 if every adsorbate crowds every other, and 4 in RPBE), though two of those were only a Cu precursor's own decomposition. The count stayed at 13 until more of nitrogen's steps were added, which made it 14, but that came after these results had been seen, so the gain is no test. It grew the metal in just 2 of 12 more that had been set aside as poorer tests. It grew a conducting nitride in 2 of 10 that did, and only from 450 °C. Of 28 that gave an oxide, another nitride or nothing, it wrongly grew the conductor in 11 (4 with that crowding), and nothing in 14. With O₂ or O₃ as the only co-reactant, all 12 processes of Co, Cu, Ni and W really gave oxides, but it gave the metal in 7. It was off by a mean 122 K (23% of the absolute temperature; +89 K with its sign) in 11 lowest reported temperatures of growth, most of all on the nitrides, against 79 K for guessing their median. In 11 temperatures of decomposition, many only bounds and none on Cu or Ni, it was off by 264 K (51%; +264 K), or 135 K (26%; +84 K) with graphite, against 66 K. Those figures count as 650 °C the 2 that didn't grow below that, and the 7 that didn't decompose (1 with graphite)."], "members": [{"member": "NiAl(100)", "note": "Any metal from the precursor by itself grows at this compound face's rates, though it would soon cover the face, so such growth may be false. The precursor's carbon has no sink in the model's main runs, so any that stays shuts the face, and limits the growth by assumption. A lack of deposition by the precursor alone, or a window's upper end, is therefore no sign that it's stable. In the other limit, if its carbon can also become graphite with no barrier, which may be too easy, the precursor alone first goes on depositing at 125 °C in rev-vdW-DF2. Only bare C atoms and chains become graphite, so any other fragments can jam the face, and delay that by over 100 K. Near or below the simulated amounts of O*, DFT's layers rebuild the face or react, so their saturation is unsure, and a real face may go on reacting.", "rev-vdW-DF2": 0.0, "r²SCAN+rVV10": 0.0, "optB88-vdW": 0.0, "RPBE": 0.0}, {"member": "NiAl(110)", "note": "Any metal from the precursor by itself grows at this compound face's rates, though it would soon cover the face, so such growth may be false. The precursor's carbon has no sink in the model's main runs, so any that stays shuts the face, and limits the growth by assumption. A lack of deposition by the precursor alone, or a window's upper end, is therefore no sign that it's stable. In the other limit, if its carbon can also become graphite with no barrier, which may be too easy, the precursor alone first goes on depositing at 50 °C in rev-vdW-DF2. Only bare C atoms and chains become graphite, so any other fragments can jam the face, and delay that by over 100 K.", "rev-vdW-DF2": 0.0, "r²SCAN+rVV10": 0.0, "optB88-vdW": 0.0, "RPBE": 0.0}, {"member": "Ni₂Al₃(10-11)", "note": "Any metal from the precursor by itself grows at this compound face's rates, though it would soon cover the face, so such growth may be false. The precursor's carbon has no sink in the model's main runs, so any that stays shuts the face, and limits the growth by assumption. A lack of deposition by the precursor alone, or a window's upper end, is therefore no sign that it's stable. In the other limit, if its carbon can also become graphite with no barrier, which may be too easy, the precursor alone first goes on depositing at 75 °C in rev-vdW-DF2. Only bare C atoms and chains become graphite, so any other fragments can jam the face, and delay that by over 100 K.", "rev-vdW-DF2": 0.0, "r²SCAN+rVV10": 0.0, "optB88-vdW": 0.0, "RPBE": 0.0}], "agreement": {"margin": 25.0, "all methods but RPBE": {"on_each_member's_sign": {"agree": 0, "disagree": 0, "too_close_to_tell": 3}, "on_each_pair's_order": {"agree": 0, "disagree": 0, "too_close_to_tell": 3}}, "all methods": {"on_each_member's_sign": {"agree": 0, "disagree": 0, "too_close_to_tell": 3}, "on_each_pair's_order": {"agree": 0, "disagree": 0, "too_close_to_tell": 3}}, "r²SCAN+rVV10 against rev-vdW-DF2": {"on_each_member's_sign": {"agree": 0, "disagree": 0, "too_close_to_tell": 3}, "on_each_pair's_order": {"agree": 0, "disagree": 0, "too_close_to_tell": 3}, "mean_difference": 0.0, "mean_absolute_difference_as_percent_of_the_mean_size": null, "mean_absolute_difference_in_changes_between_members_as_percent_of_their_mean_size": null}, "optB88-vdW against rev-vdW-DF2": {"on_each_member's_sign": {"agree": 0, "disagree": 0, "too_close_to_tell": 3}, "on_each_pair's_order": {"agree": 0, "disagree": 0, "too_close_to_tell": 3}, "mean_difference": 0.0, "mean_absolute_difference_as_percent_of_the_mean_size": null, "mean_absolute_difference_in_changes_between_members_as_percent_of_their_mean_size": null}, "RPBE against rev-vdW-DF2": {"on_each_member's_sign": {"agree": 0, "disagree": 0, "too_close_to_tell": 3}, "on_each_pair's_order": {"agree": 0, "disagree": 0, "too_close_to_tell": 3}, "mean_difference": 0.0, "mean_absolute_difference_as_percent_of_the_mean_size": null, "mean_absolute_difference_in_changes_between_members_as_percent_of_their_mean_size": null}}}]}